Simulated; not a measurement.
{"property": "nucleation of a metal on a surface: a small cluster, flat against heaped", "metal": "Zn", "atoms": 4, "substrate": "bare InP(110)", "series": ["Zn clusters on bare InP(110), by the number of atoms", "Clusters of 4 atoms on bare InP(110), by the metal", "Clusters of 4 Zn atoms, by the substrate"], "slab": "The slab was cut from the bulk crystal, with 5 atomic layers and a bare, relaxed back. The lowest 2 are held. Its cell has 60 atoms.", "method": "Plane-wave PAW DFT, with a dipole correction, a 2×2 k-mesh shifted off Γ and 0.03 eV of Gaussian smearing, from which the energies are extrapolated to none. r²SCAN+rVV10 (cutoff 450 eV) chose the structures. PBEsol (420 eV) and rev-vdW-DF2 (420 eV) relaxed those again wherever they give a value, with no wider search. All are on r²SCAN+rVV10's lattice. HSE06+D3(BJ) (420 eV) gives single points on r²SCAN+rVV10's structures. In the DFT code each final energy had a search for lower electronic states with collinear spins, which doesn't try every magnetic order. There is no spin–orbit, zero-point or thermal term, and no vibrations were calculated. The free atom is in each method's lowest state, which needn't be the real atom's.", "search": "The learned potentials PET-MAD-S v1.6.0 and PET-OMat-S v1.0.0 (with D3) and a third one relaxed 450 random, grown and altered starts, and any that split or came within 4.3 Å of its periodic image was dropped. r²SCAN+rVV10 at 450 eV on a 1×1 k-mesh shifted off Γ began to relax 19 of their low structures, and went on with 11, of which 5 had the full settings. A potential also chose some of the relaxations' steps, but every structure here ends on DFT's own forces (at most 0.06 eV/Å, or 0.08 in the other relaxed methods).", "definitions": "A cluster is heaped if an atom sits on top of others, or stands over 1.2 Å above one and clearly further from the slab, so an upright one counts. Any other is called flat, and can be tilted, puckered or even three-dimensional. Either may be a saddle. One under which a bond of the slab has parted counts apart, as reacted. Reactions, alloying and defects weren't searched for. But for their difference, the energies are of the lower of flat and heaped, and a positive binding is a gain.", "known_errors": "This method missed our own marks against measurements. In r²SCAN+rVV10, dimers' binding on metals had a median error of 47% (0.09 eV; always guessing the measured median gives 34%), too strong in 6 of 14, with the right sign in 10 of 11 changes over 0.1 eV. Lone atoms' binding, nearly all on metals, had a median error of 26% (0.53 eV; always guessing the measured median gives 15%), too strong in 21 of 26, with the right sign in 48 of 62 changes over 0.1 eV. Whether the flat cluster of six is the lower gave the observed wetting in 50 of 59 pairs, and wrongly said 'wets' in 9 and 'does not wet' in 0, while guessing that metals alone are wetted gets 50. No nitride, silica or passivated face was among these. A search of twice the effort from another seed, on 25 random pairs of this sort, ended over 0.1 eV lower for 8 of 129 structures and as much higher for 1 (by at most 1.2 eV, or 11% of that one's binding against free atoms). It found 6 forms that the first hadn't, and missed 3. With a denser mesh (and a metal one layer thicker) or a wider sheet, the binding per atom of 12 clusters of four against free atoms moved by at most 0.09 eV (2%). Heaped less flat moved by at most 0.11 eV (10% of its mean size), but for one case whose new search missed the lowest heap, by 2.0 eV.", "doubts": ["Some of these results are doubtful; see the notes after them."], "note": "Its flat form's atoms differ in height by 1.2 Å, so that form isn't a level layer.", "energies_eV": {"heaped less flat, for the whole cluster (positive if flat is lower)": {"r²SCAN+rVV10": 0.65, "PBEsol": 0.6, "rev-vdW-DF2": 0.53, "HSE06+D3(BJ)": 0.68}, "binding per atom, against lone adatoms": {"r²SCAN+rVV10": 0.0, "PBEsol": 0.02, "rev-vdW-DF2": -0.02, "HSE06+D3(BJ)": -0.03}, "binding of the last atom, against a lone adatom": {"r²SCAN+rVV10": -0.2, "PBEsol": -0.26, "rev-vdW-DF2": -0.18}, "energy per atom over the bulk metal": {"r²SCAN+rVV10": 0.58, "PBEsol": 0.56, "rev-vdW-DF2": 0.37}, "binding per atom, against free atoms": {"r²SCAN+rVV10": 1.11, "PBEsol": 1.03, "rev-vdW-DF2": 0.73, "HSE06+D3(BJ)": 1.02}, "binding against two clusters, of 2 and 2 atoms": {"r²SCAN+rVV10": 0.28, "PBEsol": 0.24, "HSE06+D3(BJ)": 0.19}}, "agreement_on_the_sign": {"heaped less flat, for the whole cluster (positive if flat is lower)": "all 4 methods agree", "binding per atom, against lone adatoms": "too close to tell, as a value is within 0.04 eV of zero"}, "changes_of_form": ["Of the heaped structures that r²SCAN+rVV10 followed, 5 became flat. So the one that is given may be barely stable, or a saddle."], "structures_in_r²SCAN+rVV10": {"surface_cell_ang": [[12.49, 0.0], [0.0, 11.77]], "flat": {"shape": "planar", "raised_atoms": 0, "distances_between_neighbours_ang": [2.52, 2.55, 2.59], "each_atom's_nearest_in_the_slab_ang": ["P 2.41, In 2.66", "P 2.60", "In 2.71, P 2.87", "P 2.37"], "heights_over_the_clean_slab's_highest_atom_but_H_ang": [0.89, 2.02, 1.71, 0.82], "largest_move_of_a_slab_atom_but_H_ang": 0.75, "bader_charge_e": 0.7, "atoms'_Hirshfeld_moments_muB": [0.0, 0.0, 0.0, 0.0], "moment_of_the_cell_muB": 0.0, "highest_filled_and_lowest_empty_level_on_the_mesh_from_the_vacuum_eV": [-4.77, -3.6], "binding_within_the_cluster_lifted_off_and_frozen_eV": 0.33, "binding_of_that_frozen_cluster_to_the_slab_eV": 4.09, "distance_to_its_periodic_image_ang": 6.4, "atoms_from_its_middle_ang": ["Zn -0.16 2.77 -0.47", "Zn -1.56 1.00 0.66", "Zn 0.10 -0.96 0.35", "Zn 1.62 -2.81 -0.54"], "nearest_slab_atoms_ang": ["P 1.15 -4.94 -1.46", "P 0.98 0.97 -1.58", "P -3.11 0.86 -1.42", "In -0.95 5.13 -1.40", "In -1.09 -0.52 -2.05", "In 3.08 -0.69 -1.48", "In 1.15 -3.69 -3.73"]}, "heaped": {"shape": "three-dimensional", "raised_atoms": 1, "distances_between_neighbours_ang": [2.46, 2.51, 2.52], "each_atom's_nearest_in_the_slab_ang": ["P 2.41, In 2.74", "P 2.34", "P 2.96", "In 2.62, P 2.99"], "heights_over_the_clean_slab's_highest_atom_but_H_ang": [0.57, 0.7, 1.88, 2.18], "largest_move_of_a_slab_atom_but_H_ang": 0.7, "bader_charge_e": 0.66, "atoms'_Hirshfeld_moments_muB": [0.0, 0.0, 0.0, 0.0], "moment_of_the_cell_muB": 0.0, "highest_filled_and_lowest_empty_level_on_the_mesh_from_the_vacuum_eV": [-4.92, -3.87], "binding_within_the_cluster_lifted_off_and_frozen_eV": 0.53, "binding_of_that_frozen_cluster_to_the_slab_eV": 3.25, "distance_to_its_periodic_image_ang": 8.1, "atoms_from_its_middle_ang": ["Zn 2.32 0.64 -0.76", "Zn -2.05 0.70 -0.63", "Zn 0.18 0.51 0.54", "Zn -0.45 -1.85 0.85"], "nearest_slab_atoms_ang": ["P -3.07 -1.22 -1.49", "P 1.11 -1.26 -1.63", "In -1.04 -2.93 -1.47", "In -1.17 3.08 -1.59", "In 2.94 3.16 -1.62", "P 3.04 1.58 -3.69", "P 5.09 -1.11 -1.33", "P -1.09 1.57 -3.71", "In -3.13 0.07 -3.74", "In 0.97 0.10 -3.81"]}}, "states_in_HSE06+D3(BJ)": {"flat": {"moment_of_the_cell_muB": 0.0, "highest_filled_and_lowest_empty_level_on_the_mesh_from_the_vacuum_eV": [-4.75, -3.35]}, "heaped": {"moment_of_the_cell_muB": 0.0, "highest_filled_and_lowest_empty_level_on_the_mesh_from_the_vacuum_eV": [-4.93, -3.61]}, "clean slab": {"band_edges_from_the_vacuum_on_a_2x2_mesh_through_Gamma_eV": [-5.6, -3.9]}, "D3's_part_of_heaped_less_flat_which_can_jump_with_coordination_eV": -0.04}, "lone_adatom": {"binding_against_the_free_atom_eV": {"r²SCAN+rVV10": 1.1, "PBEsol": 1.01, "rev-vdW-DF2": 0.75, "HSE06+D3(BJ)": 1.04}, "in_r²SCAN+rVV10": {"each_atom's_nearest_in_the_slab_ang": ["P 2.45, In 2.63"], "heights_over_the_clean_slab's_highest_atom_but_H_ang": [0.74], "largest_move_of_a_slab_atom_but_H_ang": 0.58, "bader_charge_e": 0.25, "atoms'_Hirshfeld_moments_muB": [0.0], "moment_of_the_cell_muB": 0.0, "highest_filled_and_lowest_empty_level_on_the_mesh_from_the_vacuum_eV": [-5.3, -3.65]}}, "free_atom's_unpaired_electrons": {"r²SCAN+rVV10": 0.0, "PBEsol": 0.0, "rev-vdW-DF2": 0.0, "HSE06+D3(BJ)": 0.0}, "bulk_metal_cohesive_energy_eV": {"r²SCAN+rVV10": 1.69, "PBEsol": 1.58, "rev-vdW-DF2": 1.1}, "clean_slab_in_r²SCAN+rVV10": {"band_edges_from_the_vacuum_on_a_2x2_mesh_through_Gamma_eV": [-5.41, -4.07]}, "other_runs": "Those of the lone adatom, the clean slab and the other references are in this pair's record of two atoms, and each smaller cluster's in its own.", "notes_on_the_results": {"doubts": ["Under the flat cluster of 3, a slab atom over 4.5 Å away moved by 1.3 Å, so its energy may include a change of the surface itself.", "The lone adatom is only metastable. A separate search found one that stretches or opens a bond of the surface, and is more strongly bound by 0.42 eV in r²SCAN+rVV10 (28% of its binding)."]}, "run_times": ["relaxations with a learned potential, and not DFT, 5 runs (64 atoms): 1 to 10 s each on one shared H100.", "search for a cluster's structures on the learned potential PET-MAD-S v1.6.0 (64 atoms): 463 s on 8 vCPUs (AMD EPYC).", "search for a cluster's structures on the learned potential PET-OMat-S v1.0.0 (64 atoms): 226 s on 8 vCPUs (AMD EPYC).", "r²SCAN+rVV10 points of a first look at a cluster, in the DFT code, 9 runs (64 atoms): 11 to 12 s each on one H100.", "r²SCAN+rVV10 points of a first look at a cluster (first steps chosen on PET-MAD-S v1.6.0, corrected to them), in the DFT code, 6 runs (64 atoms): 18 to 21 s each on one H100.", "r²SCAN+rVV10 points of a first look at a cluster (first steps chosen on PET-OMat-S v1.0.0, corrected to them), in the DFT code, 4 runs (64 atoms): 16 to 27 s each on one H100.", "r²SCAN+rVV10 points that relax a cluster (first steps chosen on PET-MAD-S v1.6.0, corrected to them), in the DFT code, 4 runs (64 atoms): 15 to 34 s each on one H100.", "r²SCAN+rVV10 points that relax a cluster, in the DFT code, 4 runs (64 atoms): 10 to 13 s each on one H100.", "r²SCAN+rVV10 points that relax a cluster (first steps chosen on PET-OMat-S v1.0.0, corrected to them), in the DFT code, 2 runs (64 atoms): 20 to 22 s each on one H100.", "r²SCAN+rVV10 points that relax a cluster, with the search for lower states (first steps chosen on PET-MAD-S v1.6.0, corrected to them), in the DFT code, 2 runs (64 atoms): 28 to 37 s each on one H100.", "r²SCAN+rVV10 points that relax a cluster, with the search for lower states (first steps chosen on PET-OMat-S v1.0.0, corrected to them), in the DFT code (64 atoms): 22 s on one H100.", "r²SCAN+rVV10 points that relax a cluster, with the search for lower states, in the DFT code, 2 runs (64 atoms): 22 to 26 s each on one H100.", "PBEsol points that relax a cluster, with the search for lower states (first steps chosen on PET-MAD-S v1.6.0, corrected to them), in the DFT code (64 atoms): 21 s on one H100.", "rev-vdW-DF2 points that relax a cluster, with the search for lower states (first steps chosen on PET-MAD-S v1.6.0, corrected to them), in the DFT code (64 atoms): 23 s on one H100.", "HSE06+D3(BJ) single point of a cluster on its slab, with the search for lower states, in the DFT code, 2 runs (64 atoms): 31 to 35 s each on one H100.", "r²SCAN+rVV10 single points of a cluster lifted off its slab, with the search for lower states, in the DFT code, 2 runs (4 atoms): 9 to 10 s each on one H100.", "PBEsol points that relax a cluster, with the search for lower states, in the DFT code (64 atoms): 13 s on one H100.", "rev-vdW-DF2 points that relax a cluster, with the search for lower states, in the DFT code (64 atoms): 22 s on one H100."]}